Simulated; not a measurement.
{"material": "Im-3m Ta(110) on R3m MoS₂(0001)", "family": "metals on semiconductors and insulators", "design": {"substrate": "MoS2 R3m", "film": "Ta", "fit": 1}, "method": "One abrupt interface between two stoichiometric slabs in vacuum, at 0 K, with the film strained to the substrate. Indices are on the axes of each space group's standard setting. Each crystal was relaxed beforehand in r²SCAN+rVV10 in VASP. The learned potential PET-MAD ranked its faces and endings, and with D3 chose the arrangement, and but for magnetic metals and some other magnets set the film's thinning and inner displacements and each slab's far face, which DFT holds as they are. r²SCAN+rVV10 in our DFT code (PAW, 480 eV, dipole correction) relaxed up to 6 Å on each side of the interface, and the same atoms of each slab alone, for up to three pairs of endings. The values are those of the pair with the highest work of separation less the cost of its two cuts, which is the potential's less what the bare slabs gain in DFT. Band edges are those of the unstrained bulk crystals in HSE06, plus any spin–orbit shift from r²SCAN in VASP, lined up by the atoms' potentials in each slab's middle, and followed to the interface along any field there.", "check_against_measurements": {"summary": "The barriers were compared with published measurements on 249 pairs, whatever face was measured and with a pair's two barriers related by its measured gap, and were 0.45 eV off for electrons and 0.53 for holes (root mean square), with the largest misses on wide gaps. Their differences between two substrates under one metal beat predicting none, though for electrons only narrowly without the gaps of over 5 eV, but those between two metals on one substrate didn't: they were 0.44 eV off against 0.38, though 70% of those measured at 0.2 eV or more had the right sign. The works were compared with those of 62 pairs, mostly from liquid drops on ceramics or glass and then raised by 28% (the median by which the solid metals' calculated surface energies exceed their liquids' measured surface tensions), and were 0.76 J/m² too high on average, most of all on nitrides, SiC and diamond, and their differences were worse than predicting none (1.04 against 0.54 J/m²). The dipole is unchecked. Where two metals' barriers were calculated to differ by 0.65 eV or more, the measured difference was typically a third of that, so a ranking of metals is the calculation's, and may not hold in real contacts. The 25 electron barriers that were calculated at 0.6 eV or less, with 1.5 eV or more for holes, were 0.5 eV too low on average. About a fifth of the library was added after this comparison: most of its magnets, ordered alloys and semimetals, every crystal of over 24 atoms, and those with Pr, Nd or a noble gas. Eleven electron barriers with those metals, seven of them Cr's, were then 0.77 eV off, or 0.43 without Cr on BN, which was 2.2 eV too low. Three more were stopped unfinished.", "properties": {"electron barrier": {"bar": "missed, with an error in a change of substrate of 0.63 eV, against a bar of 0.40 and 1.31 for predicting no change", "least_change_taken_as_resolved": "0.65 eV"}, "hole barrier": {"bar": "missed, with an error in a change of substrate of 0.80 eV, against a bar of 0.40 and 1.71 for predicting no change", "least_change_taken_as_resolved": "0.8 eV"}}, "failed": {"a barrier's change between two metals on one substrate": "an error of 0.44 eV, against a bar of 0.40 and 0.38 for predicting no change", "work of separation": "an error in a change of 1.04 J/m², against a bar of 0.45 and 0.54 for predicting no change"}}, "known_limit": "Against measurements of liquid metals on crystals with a gap, this method's works of separation did worse than predicting no change. They are those of ideal, clean faces, and can be many times the measured ones, above all on diamond, SiC and nitrides. Our DFT code often warns that a k-mesh, which is shifted off Γ, lacks the crystal's symmetry. For 107 bulk crystals with that warning, the HSE06 gaps were within 0.1 eV of VASP's. Its effect on the slabs is untested.", "warnings": ["Nothing tests how far the two crystals would react in time, or whether this interface could be grown. Other faces, endings or oxygen contents can give very different values."], "substrate": {"formula": "MoS2", "space_group": "R3m", "lattice_lengths_A": [3.178, 3.178, 18.608], "face": "(0001)", "cells_in_the_ending": 1, "outer_planes_before_relaxing": "S, Mo at 1.6 Å", "on_the_relaxed_bare_face": "each element's outermost atom lies at a depth of 0.0 Å for S and 1.6 Å for Mo", "hse06_gap_eV": 1.41, "r2scan_rvv10_gap_without_spin_orbit_coupling_eV": 1.02, "spin_orbit_coupling_included": true, "bare_ionisation_energy_eV": 5.74, "bare_electron_affinity_eV": 4.33}, "film": {"formula": "Ta", "space_group": "Im-3m", "lattice_lengths_A": [3.294, 3.294, 3.294], "face": "(110)", "cells_in_the_ending": 1, "outer_planes_before_relaxing": "Ta, Ta at 2.3 Å", "note": "The lattice lengths are the unstrained crystal's, and the bare levels the strained film's.", "bare_work_function_eV": 5.06}, "fit": "6 cells of Ta(110) on 5 of MoS₂(0001), with [1-1-1] along [10-10], in 43.7 Å² and 90 atoms; the film is strained by −1.6% and −3.5% in the plane and +2.8% along its normal", "values": {"electron_barrier_eV": 0.7, "hole_barrier_eV": 0.71, "work_of_separation_J_per_m2": 1.87, "shortest_distance_across_A": 2.45, "interface_dipole_eV": 0.03}, "standard_errors": {}, "definitions": {"electron_barrier_eV": "The substrate's conduction edge less the Fermi level.", "hole_barrier_eV": "The Fermi level less the substrate's valence edge.", "work_of_separation_J_per_m2": "The energy to part the interface into two relaxed slabs, with the film still strained.", "shortest_distance_across_A": "The shortest distance between an atom of the substrate and one of the film.", "interface_dipole_eV": "How far joining raises the film's levels against the substrate's, from where a common vacuum level puts them."}, "search": ["the learned potential PET-MAD, with D3's dispersion, relaxed 32 placings, and has a work of separation of 2.06 J/m² for this one", "MoS₂ ends, before relaxing and in one cell of its face, in S, Mo at 1.6 Å"], "other_endings": [], "bonding": "shortest distance across 2.45 Å (Ta–S, the film's atom first); contacts within 1.17 times their covalent radii and 0.7 Å of both atoms' shortest: Ta–S 25.2 per nm² at 2.45–3.08 Å", "structure": {"cell_A": [[0.0, 5.504, 0.0], [-7.944, -2.752, 0.0], [0.0, 0.0, 48.0]], "symbols": "S Mo S S Mo S S Mo S S Mo S S Mo S S Mo S S Mo S S Mo S S Mo S S Mo S S Mo S S Mo S S Mo S S Mo S S Mo S S Mo S S Mo S S Mo S S Mo S S Mo S Ta Ta Ta Ta Ta Ta Ta Ta Ta Ta Ta Ta Ta Ta Ta Ta Ta Ta Ta Ta Ta Ta Ta Ta Ta Ta Ta Ta Ta Ta", "substrate_atoms": 60, "positions_from_the_learned_potential_A": [[-4.77, 0.93, 7.39], [-4.77, 2.76, 8.94], [-4.77, 0.93, 10.5], [-6.36, 0.0, 13.53], [-6.36, 1.83, 15.09], [-6.36, 0.0, 16.64], [-6.36, 1.83, 19.74], [-4.77, 0.92, 21.29], [-6.36, 1.83, 22.85], [-4.79, 0.92, 25.85], [-4.76, 2.74, 27.39], [-4.71, 0.88, 29.12], [-1.59, 0.93, 7.39], [-1.59, 2.76, 8.94], [-1.59, 0.93, 10.5], [-3.18, 0.0, 13.53], [-3.18, 1.83, 15.09], [-3.18, 0.0, 16.64], [-3.18, 1.83, 19.74], [-1.59, 0.92, 21.29], [-3.18, 1.83, 22.85], [-1.56, 0.87, 25.79], [-1.57, 2.74, 27.29], [-1.63, 0.97, 28.95], [-3.18, 3.68, 7.39], [-3.18, 0.01, 8.94], [-3.18, 3.68, 10.5], [-4.77, 2.75, 13.53], [-4.77, -0.92, 15.09], [-4.77, 2.75, 16.64], [-4.77, -0.92, 19.74], [-3.18, 3.67, 21.29], [-4.77, -0.92, 22.85], [-3.21, 3.65, 25.79], [-3.17, -0.01, 27.32], [-3.13, 3.67, 28.89], [-6.36, -1.83, 7.39], [-6.36, 0.01, 8.94], [-6.36, -1.82, 10.5], [-0.0, 0.0, 13.53], [-0.0, 1.83, 15.09], [-7.94, -2.75, 16.64], [-0.0, 1.83, 19.74], [-6.36, -1.83, 21.29], [-7.94, -0.92, 22.85], [-6.36, -1.84, 25.88], [-6.37, 0.0, 27.39], [-6.33, -1.86, 29.15], [-0.0, 3.68, 7.39], [-0.0, 0.01, 8.94], [-0.0, 3.68, 10.5], [-1.59, 2.75, 13.53], [-1.59, 4.59, 15.09], [-1.59, 2.75, 16.64], [-1.59, 4.59, 19.74], [-0.0, 3.67, 21.29], [-1.59, 4.59, 22.85], [-7.9, 0.93, 25.8], [-0.0, 5.48, 27.38], [-0.04, 3.64, 28.97], [-5.49, -0.61, 40.61], [-4.16, 0.31, 38.33], [-5.49, -0.61, 35.92], [-4.16, 0.3, 33.52], [-5.48, -0.57, 31.14], [-5.49, 2.14, 40.61], [-4.16, 3.06, 38.33], [-5.49, 2.14, 35.92], [-4.18, 3.06, 33.55], [-5.47, 2.18, 31.21], [-2.84, 1.22, 40.61], [-1.52, 2.14, 38.33], [-2.84, 1.22, 35.92], [-1.55, 2.14, 33.54], [-2.84, 1.21, 31.14], [-0.19, 0.3, 40.61], [-6.81, -1.53, 38.33], [-0.19, 0.31, 35.92], [-6.83, -1.52, 33.48], [-0.19, 0.3, 30.99], [-2.84, 3.97, 40.61], [-1.52, 4.89, 38.33], [-2.84, 3.98, 35.92], [-1.48, 4.91, 33.53], [-2.87, 3.94, 31.28], [-0.19, 3.06, 40.61], [-6.81, 1.23, 38.33], [-0.19, 3.06, 35.92], [-6.79, 1.23, 33.53], [-0.19, 3.08, 31.31]], "relaxed_positions_A": [[-4.77, 0.93, 7.39], [-4.77, 2.76, 8.94], [-4.77, 0.93, 10.5], [-6.36, 0.0, 13.53], [-6.36, 1.83, 15.09], [-6.36, 0.0, 16.64], [-6.36, 1.83, 19.74], [-4.77, 0.92, 21.29], [-6.36, 1.83, 22.85], [-4.81, 0.91, 25.85], [-4.75, 2.73, 27.39], [-4.73, 0.9, 29.15], [-1.59, 0.93, 7.39], [-1.59, 2.76, 8.94], [-1.59, 0.93, 10.5], [-3.18, 0.0, 13.53], [-3.18, 1.83, 15.09], [-3.18, 0.0, 16.64], [-3.18, 1.83, 19.74], [-1.59, 0.92, 21.29], [-3.18, 1.83, 22.85], [-1.58, 0.86, 25.82], [-1.59, 2.74, 27.31], [-1.65, 0.94, 28.98], [-3.18, 3.68, 7.39], [-3.18, 0.01, 8.94], [-3.18, 3.68, 10.5], [-4.77, 2.75, 13.53], [-4.77, -0.92, 15.09], [-4.77, 2.75, 16.64], [-4.77, -0.92, 19.74], [-3.18, 3.67, 21.29], [-4.77, -0.92, 22.85], [-3.22, 3.66, 25.8], [-3.21, -0.02, 27.35], [-3.15, 3.66, 28.91], [-6.36, -1.83, 7.39], [-6.36, 0.01, 8.94], [-6.36, -1.82, 10.5], [0.0, 0.0, 13.53], [0.0, 1.83, 15.09], [-7.94, -2.75, 16.64], [0.0, 1.83, 19.74], [-6.36, -1.83, 21.29], [-7.94, -0.92, 22.85], [-6.37, -1.86, 25.9], [-6.39, -0.01, 27.4], [-6.32, -1.87, 29.19], [-0.0, 3.68, 7.39], [-0.0, 0.01, 8.94], [-0.0, 3.68, 10.5], [-1.59, 2.75, 13.53], [-1.59, 4.59, 15.09], [-1.59, 2.75, 16.64], [-1.59, 4.59, 19.74], [0.0, 3.67, 21.29], [-1.59, 4.59, 22.85], [-7.93, 0.91, 25.82], [-0.01, 5.46, 27.42], [-0.06, 3.61, 28.96], [-5.47, -0.58, 40.72], [-4.15, 0.34, 38.44], [-5.47, -0.58, 36.03], [-4.14, 0.33, 33.62], [-5.46, -0.56, 31.2], [-5.47, 2.17, 40.72], [-4.15, 3.09, 38.44], [-5.47, 2.17, 36.03], [-4.15, 3.08, 33.66], [-5.44, 2.18, 31.27], [-2.82, 1.26, 40.72], [-1.5, 2.18, 38.44], [-2.82, 1.26, 36.03], [-1.51, 2.16, 33.64], [-2.81, 1.22, 31.22], [-0.17, 0.34, 40.72], [-6.79, -1.49, 38.44], [-0.17, 0.34, 36.03], [-6.8, -1.49, 33.6], [-0.18, 0.33, 31.08], [-2.82, 4.01, 40.72], [-1.5, 4.93, 38.44], [-2.82, 4.01, 36.03], [-1.47, 4.92, 33.64], [-2.83, 3.96, 31.33], [-0.17, 3.09, 40.72], [-6.79, 1.26, 38.44], [-0.17, 3.09, 36.03], [-6.78, 1.26, 33.64], [-0.16, 3.11, 31.35]], "largest_force_eV_per_A": 0.078}, "run_times": ["structure search with the learned potential PET-MAD and D3 (90 atoms): 133 s on 16 vCPUs (AMD EPYC).", "r²SCAN+rVV10 potentials and edges of a bulk crystal in our DFT code (3 atoms): 9 s on 16 vCPUs (AMD EPYC).", "HSE06 band edges of a bulk crystal in our DFT code (3 atoms): 17 s on 16 vCPUs (AMD EPYC).", "r²SCAN+rVV10 relaxation of a slab in our DFT code, 3 runs (30 to 90 atoms): 33 to 179 s each on 16 vCPUs (AMD EPYC).", "r²SCAN+rVV10 single point of a slab in our DFT code, 3 runs (30 to 90 atoms): 22 to 167 s each on 16 vCPUs (AMD EPYC, Intel Xeon)."]}